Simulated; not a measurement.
{"formula": "Rb8Zr6GeBr20", "space_group": "Fm-3m", "property": "Bader charges", "method": {"name": "r²SCAN+rVV10, with Bader's analysis of the density", "program": "our DFT code", "known_error": "In our tests on over 100 crystals, our DFT code's and VASP's mean charges of an element differed by 0.01 e in the median, and by about 0.3 e at most, in perchlorates, where our DFT code's match a calculation with all the electrons."}, "notes": ["Sites are numbered by element in the order of the structure's list, and are given only where an element's atoms differ by 0.05 e or more.", "A Bader charge is not an oxidation state: in a salt it's usually smaller, and in an alloy it also counts how the atoms share the space.", "Our own script averages the atoms' charges, and gives any maximum of the density on a bond between two like atoms of a non-metal or metalloid to those atoms."], "caution": "The crystal's structure or ground state is in some doubt; see the notes after the results.", "structure": {"cell": {"a": 16.583}, "sites": [["Rb", "32f", 0.3591, 0.3591, 0.3591], ["Zr", "24e", 0.1503, 0, 0], ["Ge", "4a", 0, 0, 0], ["Br", "8c", 0.25, 0.25, 0.25], ["Br", "24e", 0.3193, 0, 0], ["Br", "48h", 0, 0.1666, 0.1666]], "relaxed_in": "r²SCAN+rVV10", "starting_structure": "a guess, made by putting other elements into another crystal's structure, and relaxing or resizing it with learned potentials"}, "values": {"mean_charges_e": {"Rb": 0.85, "Zr": 1.74, "Ge": -2.29, "Br": -0.75}, "charges_of_unlike_sites_e": {"Br1": -0.82, "Br2": -0.76, "Br3": -0.73}, "mean_basin_volumes_Å3": {"Rb": 29.1, "Zr": 15.0, "Ge": 25.0, "Br": 39.5}}, "ground_state": {"method": "r²SCAN+rVV10", "program": "our DFT code", "energy_above_hull_meV_per_atom": 22, "magnetic_order": "none"}, "notes_on_the_results": {"notes": ["The remaining notes are on the crystal's structure and ground state.", "At its size, the gap in r²SCAN+rVV10 is typically 20 to 40% too narrow, by our tests, and can be under half the real one."]}, "run_times": {"this_property": ["Our DFT code, r²SCAN+rVV10 single point with Bader charges (35 atoms, 4×4×4 k-mesh): 19 s on 16 vCPUs (AMD EPYC)."]}}